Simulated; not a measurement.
{"formula": "Ti8PdAg3", "space_group": "P4/mmm", "property": "Bader charges", "method": {"name": "r²SCAN, with Bader's analysis of the density", "program": "our DFT code", "known_error": "In our tests on over 100 crystals, our DFT code's and VASP's mean charges of an element differed by 0.01 e in the median, and by about 0.3 e at most, in perchlorates, where our DFT code's match a calculation with all the electrons."}, "notes": ["A Bader charge is not an oxidation state: in a salt it's usually smaller, and in an alloy it also counts how the atoms share the space.", "Our own script averages the atoms' charges, and gives any maximum of the density on a bond between two like atoms of a non-metal or metalloid to those atoms.", "Electrons between the atoms, as in an electride, count as an atom's unless the density has a maximum there."], "caution": "Some of these results are doubtful; see the notes after them.", "values": {"mean_charges_e": {"Ti": null, "Pd": -1.28, "Ag": -1.0}, "mean_basin_volumes_Å3": {"Ti": 13.7, "Pd": 20.8, "Ag": 21.9}, "electrons_outside_the_atoms_per_formula_unit": null}, "structure": {"cell": {"a": 2.935, "c": 23.42}, "sites": [["Ti", "2g", 0, 0, 0.1589], ["Ti", "2g", 0, 0, 0.3332], ["Ti", "2h", 0.5, 0.5, 0.0787], ["Ti", "2h", 0.5, 0.5, 0.4127], ["Pd", "1a", 0, 0, 0], ["Ag", "1b", 0, 0, 0.5], ["Ag", "2h", 0.5, 0.5, 0.2458]], "relaxed_in": "r²SCAN", "starting_structure": "a guess, made by putting other elements into another crystal's structure, and relaxing or resizing it with learned potentials"}, "ground_state": {"method": "r²SCAN", "program": "our DFT code", "energy_above_hull_meV_per_atom": 3, "magnetic_order": "none"}, "notes_on_the_results": {"notes": ["The density has maxima away from the nuclei, whose 1.21 electrons per formula unit belong to no atom.", "Some are so faint that a small change of the density could remove them. Ti has +0.69 e with them and about +0.53 without, so its charge is not settled.", "The basins leave out 3% of the cell, where the density is under 0.001 electrons per bohr³ or belongs to no atom."]}, "run_times": {"this_property": ["Our DFT code, r²SCAN single point with Bader charges (12 atoms, 576 k-points): 72 s on 4 vCPUs (AMD EPYC)."]}}